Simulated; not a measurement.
{"step": "CNH2* → NH2* + C*", "face": "NiSi(010)", "method": "r²SCAN+rVV10 single points in two plane-wave PAW programs, our DFT code and VASP 6.6.1 (at 600 eV, mostly on its GW or hard potentials, with real-space projectors and from a rough start in RPBE), on a saddle and the minima on its two sides, as rev-vdW-DF2 made them from a learned potential's path. They share the slab of 80 atoms, the k-mesh and the smearing. Both values are without spin, so that they can be compared. rev-vdW-DF2 found no moment at the saddle, though r²SCAN may have a lower, magnetic state. The minima needn't be the lowest states of the reactants and products, and a star marks what is adsorbed. This tests the programs, and says nothing of the functional's own error.", "bonded": {"before": "C to 2 Ni and 2 Si; N to 1 Si", "top": "C to 2 Ni and 2 Si; N to 1 Si", "after": "C to 2 Ni and 2 Si; N to 2 Si"}, "top_above_the_minimum_before_it_eV": {"our DFT code": 0.517, "VASP": 0.519, "difference": "0.002 eV, 0.4% of their mean size"}, "top_above_the_minimum_after_it_eV": {"our DFT code": 1.484, "VASP": 1.476, "difference": "0.008 eV, 0.5% of their mean size"}, "run_times": ["r²SCAN+rVV10 single point on a slab in our DFT code, with a search for lower electronic states, 3 runs (84 atoms): 169 to 227 s each on 16 vCPUs (AMD EPYC, Intel Xeon)."]}